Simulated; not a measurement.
{"formula": "Ti5ZnSn3", "space_group": "P6_3/mcm", "property": "Bader charges", "method": {"name": "r²SCAN, with Bader's analysis of the density", "program": "our DFT code", "known_error": "In our tests on over 100 crystals, our DFT code's and VASP's mean charges of an element differed by 0.01 e in the median, and by about 0.3 e at most, in perchlorates, where our DFT code's match a calculation with all the electrons."}, "notes": ["Sites are numbered by element in the order of the structure's list, and are given only where an element's atoms differ by 0.05 e or more.", "A Bader charge is not an oxidation state: in a salt it's usually smaller, and in an alloy it also counts how the atoms share the space.", "Our own script averages the atoms' charges, and gives any maximum of the density on a bond between two like atoms of a non-metal or metalloid to those atoms.", "Electrons between the atoms, as in an electride, count as an atom's unless the density has a maximum there.", "The values leave out spin–orbit coupling.", "The remaining notes are on the crystal's structure and ground state.", "r²SCAN can give a metal moments that are too large, or that the real one lacks, and can choose the wrong order."], "caution": "The crystal's structure or ground state is in some doubt; see the notes after the results.", "structure": {"cell": {"a": 8.188, "c": 5.585}, "sites": [["Ti", "4d", "1/3", "2/3", 0], ["Ti", "6g", 0.2698, 0, 0.25], ["Zn", "2b", 0, 0, 0], ["Sn", "6g", 0.6169, 0, 0.25]], "relaxed_in": "r²SCAN", "starting_structure": "a guess, made by putting other elements into another crystal's structure, and relaxing or resizing it with learned potentials"}, "values": {"mean_charges_e": {"Ti": 1.09, "Zn": -0.93, "Sn": -1.5}, "charges_of_unlike_sites_e": {"Ti1": 0.98, "Ti2": 1.15}, "mean_basin_volumes_Å3": {"Ti": 12.3, "Zn": 17.9, "Sn": 27.5}}, "ground_state": {"method": "r²SCAN", "program": "our DFT code", "energy_above_hull_meV_per_atom": 0, "magnetic_order": "antiferromagnetic", "kind_of_order_is_decided_in_this_method": false}, "notes_on_the_results": {"notes": ["The remaining notes are on the crystal's structure and ground state.", "The magnetic order is undecided, since the lowest states are too close to rank with confidence."]}, "run_times": {"this_property": ["Our DFT code, r²SCAN single point with Bader charges, with its SCF unconverged (36 atoms, 180 k-points, spin-polarised): 17 min on 16 vCPUs (Intel Xeon).", "Our DFT code, r²SCAN single point with Bader charges (36 atoms, 180 k-points, spin-polarised): 14 min on 32 vCPUs (Intel Xeon).", "Together these used 12 vCPU-hours."]}}